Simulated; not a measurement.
{"formula": "CaAs4", "space_group": "P4_12_12", "property": "orbital make-up of the electronic states", "method": {"name": "r²SCAN+rVV10, with Löwdin's projections of the states", "program": "our DFT code", "known_error": "In our tests on 61 crystals, our DFT code and VASP agreed within 0.05 eV on a centre and 1 point on a share nine times in ten, but another choice of orbitals often changes a share by 10 to 60% of itself, and typically moves a centre by 0.1 eV, or by 0.3 for an early metal's d and 0.7 for a metal's p."}, "notes": ["Our DFT code projects the states on free atoms' orbitals, made orthogonal by Löwdin's method, and our own script averages over energy, so counts and shares are approximate.", "A shell's centre is the mean energy of the middle 80% of its filled states, over all its element's atoms, and its marks are the means around their 10% and 90% points. Its count includes its share of the bonds, so a formally empty shell has one too.", "Energies are from the valence-band top, and states are counted down to −17 eV. A shell may have gaps between its marks, so its centre is a mean and needn't be a level. Weight in a distant band can pull a mark far out, and the centre too.", "The shares of the highest filled and the lowest empty state are means over any states that are degenerate with them. Those within 0.3 eV can differ, since a flatter band nearby can outweigh that state.", "The rest of the states lies in shells that aren't named, such as most elements' outer s, or in no orbital, as between the atoms. Most metals' empty p shells aren't projected on, so their neighbours' counts and shares take in part of that weight.", "The empty d shell of Ca is projected on for the shares, and not for the counts.", "The d shell of Ca is wide enough to take in part of the neighbours' states, so its weight in the filled states can be too high.", "The remaining notes are on the crystal's structure and ground state.", "The gap in r²SCAN+rVV10 is typically 20 to 30% too narrow, by our tests."], "structure": {"cell": {"a": 5.671, "c": 16.673}, "sites": [["Ca", "4a", 0.208, 0.208, 0], ["As", "8b", 0.0045, 0.0916, 0.6237], ["As", "8b", 0.0852, 0.6796, 0.7994]], "relaxed_in": "r²SCAN+rVV10", "starting_structure": "a guess, made by putting other elements into another crystal's structure, and relaxing or resizing it with learned potentials"}, "values": {"filled_shells": {"As 4s": {"electrons_per_atom": 1.7, "centre_eV": -10.25, "lower_mark_eV": -13.2, "upper_mark_eV": -5.1}, "As 4p": {"electrons_per_atom": 3.6, "centre_eV": -2.43, "lower_mark_eV": -7.2, "upper_mark_eV": -0.4}}, "shares_within_0.3_eV_of_the_valence_band_top_percent": {"As 4p": 88, "Ca 3d": 7, "As 4s": 2, "the rest": 3}, "shares_within_0.3_eV_of_the_conduction_band_bottom_percent": {"As 4p": 57, "Ca 3d": 24, "As 4s": 11, "the rest": 7}, "shares_of_the_highest_filled_state_percent": {"As 4p": 89, "Ca 3d": 4, "the rest": 7}, "shares_of_the_lowest_empty_state_percent": {"As 4p": 58, "Ca 3d": 24, "As 4s": 11, "the rest": 6}}, "ground_state": {"method": "r²SCAN+rVV10", "program": "our DFT code", "energy_above_hull_meV_per_atom": 47, "magnetic_order": "none"}, "run_times": {"this_property": ["Our DFT code, r²SCAN+rVV10 single point with density of states, 2 runs (20 atoms, 75 k-points, 400-point k-mesh for the density of states): 86 to 87 s each on 16 vCPUs (AMD EPYC).", "Of these, the runs added for the analysis of the shells (methods run: r²SCAN+rVV10) used 23 vCPU-minutes.", "Of these, the runs added for the analysis of the band edges (methods run: r²SCAN+rVV10) used 23 vCPU-minutes.", "A calculation may also rest on runs that weren't added for it."]}}